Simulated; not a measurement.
{"subject": "Diffusion of H as an interstitial, at charge 0, along the Σ5 (310)[001] symmetric tilt boundary of Si (diamond)", "series": ["Interstitials diffusing along the Σ5 (310)[001] symmetric tilt boundary of Si (diamond), in which the moving element or its charge changes", "Diffusion of H as an interstitial, at charge 0, along grain boundaries of Si (diamond), in which the boundary changes"], "method": "Plane-wave PAW r²SCAN in our DFT code, at a cutoff of 510 eV, with no spin–orbit coupling, zero-point energy, tunnelling or entropy. The periodic cell has 144 sites and one defect, 10.2 Å from its images. Its size is fixed, as are the atoms at its second boundary, 15.6 Å away. The perfect crystal's cell has 216 sites, and meshes that are about as dense. A learned potential proposed the defect's forms and the hops between them, some of several atoms at once, within about 4.5 Å of the boundary. An optimiser of ours then relaxed on r²SCAN's forces the forms that might be lowest, and the forms and saddles of the lowest routes, aiming at 0.03 eV/Å, on 6 k-points and with a Gaussian smearing of 0.01 eV. Hops in which atoms pass from site to site in a ring round the cell were left out. Each relaxed hop was traced from end to end, in steps that move no atom by more than about 0.7 Å, so a short one may have no points but its ends and its top. No frequencies were calculated. Each energy is a single point on 6 k-points, with a search for lower electronic states, extrapolated from a smearing of 0.01 eV. In the hybrids that search is the program's lighter one. The other methods are such single points on r²SCAN's deciding structures, on 6 k-points, scaled to their own volume of Si: HSE06 (480 eV, lengths × 0.999), DD-PBE0 (480 eV, lengths × 1.0024) and PBEsol (480 eV, lengths × 0.9978). Lengths, charges and moments are r²SCAN's. DD-PBE0 is a dielectric-dependent hybrid, whose share of exact exchange, 0.085, is one over r²SCAN's electronic permittivity of the host. Levels are means over the k-points, counted from the perfect crystal's valence edge. One with little share near the defect is the host's. A route is a chain of hops that carries H on without end, at least partly along the named direction, and its migration barrier is its highest point over that defect's lowest form. Each migration barrier counts from the lowest state in its own cell, so where the boundary binds the mover it can have a higher one than the crystal and still carry more.", "known_errors": "In random cases with a gap, a second search, twice as hard and on another potential, changed the easiest direction's value by 0.14 eV on average (10% of the mean value), and by over 0.1 eV in 2 of 12, and the other direction's by 0.05 eV on average (3% of the mean value), and by over 0.1 eV in 1 of 10. In tests, mostly of metals' grain boundaries, a new search in a cell of about twice the area changed the easiest direction's value by 0.15 eV on average (8% of the mean value), and by over 0.1 eV in 7 of 12, and the other direction's by 0.13 eV on average (6% of the mean value), and by over 0.1 eV in 3 of 11. One ordered boundary or interface at 0 K isn't a real one, which is more disordered and has many routes.", "lab_check": "Too few measurements could be compared to pass or fail our migration barriers in semiconductors. The mean error of r²SCAN was 1.39 eV for 5 activation energies of guests in polycrystalline Si, two of them of one guest (51% of their size, with 4 of ours too low). A dopant's measured one includes the cost of forming the defect that carries it, which a migration barrier doesn't. Counted instead from the dopant on its site, as we did only afterwards, As's two values are 30 and 33% too low.", "clean_boundary": {"method": "r²SCAN", "crystal": "diamond", "sigma": 5, "disorientation_deg": 36.87, "energy_J_m2": 0.403, "excess_volume_A": 0.14, "work_of_separation_J_m2": 2.89, "roomiest_hole_radius_A": 2.53, "roomiest_hole_radius_in_the_bulk_A": 2.36, "repeat_in_coincidence_cells": 1, "found_by": "A search of 964 trials on interatomic potentials, ranked by the learned PET-MAD, varied the grains' slide, the boundary's number of atoms and its repeat, at the crystal's composition. r²SCAN relaxed the lowest candidates, and this is the lowest of those that ended soundly, or the simplest that ties with it."}, "gap_of_the_perfect_crystal_eV": {"r²SCAN": 0.77, "HSE06": 1.14, "DD-PBE0": 0.99, "PBEsol": 0.47}, "doubts": ["Some of these results are doubtful; see the notes after them."], "in_the_perfect_crystal": [{"defect": "H as an interstitial", "searched": {"PET-MAD": {"starts": 51, "forms": 2, "paths": 10}, "r²SCAN": {"forms": 1, "paths": 1}}, "forms": [{"form": "A", "H": {"neighbours_A": {"Si": [1.62, 1.62]}, "next_atom_beyond_those_A": 3.05, "Voronoi_volume_A3": 18.7, "moment_muB": 0.02}, "levels": {"r²SCAN": {"highest_filled": {"eV": 0.7, "share_near_the_defect": 0.43}, "lowest_empty": {"eV": 0.92, "share_near_the_defect": 0.15}, "cell_moment_muB": 1.0}, "HSE06": {"highest_filled": {"eV": 0.96, "share_near_the_defect": 0.46}, "lowest_empty": {"eV": 1.29, "share_near_the_defect": 0.14}, "cell_moment_muB": 1.0}}, "over_the_lowest_form_eV": {"r²SCAN": 0.0}}], "main_hops": [{"hop": 1, "between_forms": ["A", "A"], "atoms_that_move_A": [["H", 1.93]], "H_at_the_top": {"neighbours_A": {"Si": [1.65, 1.65]}, "next_atom_beyond_those_A": 2.4, "Voronoi_volume_A3": 14.8, "Bader_charge_e": -0.8, "moment_muB": 0.03}, "levels": {"r²SCAN": {"highest_filled": {"eV": 0.89, "share_near_the_defect": 0.2}, "lowest_empty": {"eV": 0.95, "share_near_the_defect": 0.1}, "cell_moment_muB": 0.47}, "HSE06": {"highest_filled": {"eV": 1.07, "share_near_the_defect": 0.43}, "lowest_empty": {"eV": 1.29, "share_near_the_defect": 0.13}, "cell_moment_muB": 1.0}}, "top_over_its_two_ends_eV": {"r²SCAN": [0.39, 0.39]}, "top_over_the_lowest_form_eV": {"r²SCAN": 0.39}}], "lowest_route_in_any_direction": {"hops_in_a_repeat": 2, "repeat_A": 3.85, "highest_hop": 1, "migration_barrier_eV": {"r²SCAN": 0.39, "HSE06": 0.4, "DD-PBE0": 0.39, "PBEsol": 0.23}}}], "at_the_boundary": [{"defect": "H as an interstitial", "searched": {"PET-MAD": {"starts": 130, "forms": 41, "paths": 802}, "r²SCAN": {"forms": 12, "paths": 16, "further_tops_looked_at": 26}}, "forms": [{"form": "A", "H": {"height_A": 0.6, "neighbours_A": {"Si": [1.66, 1.71]}, "next_atom_beyond_those_A": 2.91, "Voronoi_volume_A3": 18.9, "moment_muB": 0.0}, "levels": {"r²SCAN": {"highest_filled": {"eV": 0.84, "share_near_the_defect": 0.46}, "lowest_empty": {"eV": 1.12, "share_near_the_defect": 0.06}}, "HSE06": {"highest_filled": {"eV": 0.86, "share_near_the_defect": 0.55}, "lowest_empty": {"eV": 1.4, "share_near_the_defect": 0.23}, "cell_moment_muB": 1.0}}, "over_the_lowest_form_eV": {"r²SCAN": 0.0}}, {"form": "B", "H": {"height_A": 0.05, "neighbours_A": {"Si": [1.55]}, "next_atom_beyond_those_A": 2.58, "Voronoi_volume_A3": 16.4, "Bader_charge_e": -0.6, "moment_muB": 0.07}, "levels": {"r²SCAN": {"highest_filled": {"eV": -0.06, "share_near_the_defect": 0.28}, "lowest_empty": {"eV": 0.5, "share_near_the_defect": 0.31}, "cell_moment_muB": 1.0}}, "over_the_lowest_form_eV": {"r²SCAN": 0.14}}, {"form": "C", "H": {"height_A": 1.65, "neighbours_A": {"Si": [1.57]}, "next_atom_beyond_those_A": 2.6, "Voronoi_volume_A3": 17.1, "Bader_charge_e": -0.57, "moment_muB": 0.11}, "levels": {"r²SCAN": {"highest_filled": {"eV": -0.16, "share_near_the_defect": 0.36}, "lowest_empty": {"eV": 0.34, "share_near_the_defect": 0.41}, "cell_moment_muB": 1.0}}, "over_the_lowest_form_eV": {"r²SCAN": 0.26}}, {"form": "D", "H": {"height_A": 0.01, "neighbours_A": {"Si": [1.53]}, "next_atom_beyond_those_A": 2.25, "Voronoi_volume_A3": 15.5, "moment_muB": 0.02}, "host_atoms_well_off_their_sites": 1, "levels": {"r²SCAN": {"highest_filled": {"eV": -0.13, "share_near_the_defect": 0.19}, "lowest_empty": {"eV": 0.7, "share_near_the_defect": 0.2}, "cell_moment_muB": 1.0}}, "over_the_lowest_form_eV": {"r²SCAN": 0.26}}, {"form": "E", "H": {"height_A": 0.96, "neighbours_A": {"Si": [1.57]}, "next_atom_beyond_those_A": 2.6, "Voronoi_volume_A3": 17.0, "Bader_charge_e": -0.57, "moment_muB": 0.11}, "levels": {"r²SCAN": {"highest_filled": {"eV": -0.1, "share_near_the_defect": 0.31}, "lowest_empty": {"eV": 0.41, "share_near_the_defect": 0.35}, "cell_moment_muB": 1.0}}, "over_the_lowest_form_eV": {"r²SCAN": 0.31}}, {"form": "F", "H": {"height_A": 1.59, "neighbours_A": {"Si": [1.6, 1.73]}, "next_atom_beyond_those_A": 3.08, "Voronoi_volume_A3": 20.2, "moment_muB": 0.03}, "levels": {"r²SCAN": {"highest_filled": {"eV": 0.66, "share_near_the_defect": 0.48}, "lowest_empty": {"eV": 1.03, "share_near_the_defect": 0.2}, "cell_moment_muB": 1.0}}, "over_the_lowest_form_eV": {"r²SCAN": 0.31}}, {"form": "G", "H": {"height_A": 0.89, "neighbours_A": {"Si": [1.64, 1.66]}, "next_atom_beyond_those_A": 3.04, "Voronoi_volume_A3": 20.0, "moment_muB": 0.01}, "levels": {"r²SCAN": {"highest_filled": {"eV": 0.97, "share_near_the_defect": 0.23}, "lowest_empty": {"eV": 1.1, "share_near_the_defect": 0.08}, "cell_moment_muB": 0.33}}, "over_the_lowest_form_eV": {"r²SCAN": 0.37}}], "main_hops": [{"hop": 1, "between_forms": ["C", "F"], "atoms_that_move_A": [["H", 1.45]], "H_at_the_top": {"height_A": 1.69, "neighbours_A": {"Si": [1.52]}, "next_atom_beyond_those_A": 2.11, "Voronoi_volume_A3": 18.3, "moment_muB": 0.06}, "levels": {"r²SCAN": {"highest_filled": {"eV": 0.42, "share_near_the_defect": 0.58}, "lowest_empty": {"eV": 0.97, "share_near_the_defect": 0.36}, "cell_moment_muB": 1.0}}, "top_over_its_two_ends_eV": {"r²SCAN": [0.19, 0.14]}, "top_over_the_lowest_form_eV": {"r²SCAN": 0.45}}, {"hop": 2, "between_forms": ["C", "E"], "atoms_that_move_A": [["H", 0.82]], "H_at_the_top": {"height_A": 1.22, "neighbours_A": {"Si": [1.95, 1.99]}, "next_atom_beyond_those_A": 2.57, "Voronoi_volume_A3": 16.9, "Bader_charge_e": -0.32, "moment_muB": 0.15}, "levels": {"r²SCAN": {"highest_filled": {"eV": -0.16, "share_near_the_defect": 0.34}, "lowest_empty": {"eV": 0.26, "share_near_the_defect": 0.42}, "cell_moment_muB": 1.0}}, "top_over_its_two_ends_eV": {"r²SCAN": [0.25, 0.2]}, "top_over_the_lowest_form_eV": {"r²SCAN": 0.51}}, {"hop": 3, "between_forms": ["A", "E"], "atoms_that_move_A": [["H", 1.9]], "H_at_the_top": {"height_A": 0.06, "neighbours_A": {"Si": [1.58, 1.91]}, "next_atom_beyond_those_A": 2.61, "Voronoi_volume_A3": 15.9, "moment_muB": 0.08}, "levels": {"r²SCAN": {"highest_filled": {"eV": 0.44, "share_near_the_defect": 0.6}, "lowest_empty": {"eV": 0.93, "share_near_the_defect": 0.41}, "cell_moment_muB": 1.0}, "HSE06": {"highest_filled": {"eV": 0.59, "share_near_the_defect": 0.62}, "lowest_empty": {"eV": 1.29, "share_near_the_defect": 0.41}, "cell_moment_muB": 1.0}}, "top_over_its_two_ends_eV": {"r²SCAN": [0.56, 0.25]}, "top_over_the_lowest_form_eV": {"r²SCAN": 0.56}}, {"hop": 4, "between_forms": ["B", "F"], "atoms_that_move_A": [["H", 1.97]], "H_at_the_top": {"height_A": 0.79, "neighbours_A": {"Si": [1.51]}, "next_atom_beyond_those_A": 2.11, "Voronoi_volume_A3": 18.4, "Bader_charge_e": -0.68, "moment_muB": 0.05}, "levels": {"r²SCAN": {"highest_filled": {"eV": 0.61, "share_near_the_defect": 0.55}, "lowest_empty": {"eV": 1.07, "share_near_the_defect": 0.16}, "cell_moment_muB": 1.0}, "HSE06": {"highest_filled": {"eV": 0.74, "share_near_the_defect": 0.57}, "lowest_empty": {"eV": 1.44, "share_near_the_defect": 0.16}, "cell_moment_muB": 1.0}}, "top_over_its_two_ends_eV": {"r²SCAN": [0.43, 0.25]}, "top_over_the_lowest_form_eV": {"r²SCAN": 0.56}}, {"hop": 5, "between_forms": ["G", "D"], "atoms_that_move_A": [["H", 2.28], ["Si", 0.95]], "H_at_the_top": {"height_A": 1.19, "neighbours_A": {"Si": [1.62, 1.81]}, "next_atom_beyond_those_A": 2.87, "Voronoi_volume_A3": 17.8, "Bader_charge_e": -0.73, "moment_muB": 0.06}, "levels": {"r²SCAN": {"highest_filled": {"eV": 1.01, "share_near_the_defect": 0.25}, "lowest_empty": {"eV": 1.1, "share_near_the_defect": 0.16}, "cell_moment_muB": 0.67}, "HSE06": {"highest_filled": {"eV": 1.06, "share_near_the_defect": 0.47}, "lowest_empty": {"eV": 1.41, "share_near_the_defect": 0.19}, "cell_moment_muB": 1.0}}, "top_over_its_two_ends_eV": {"r²SCAN": [0.26, 0.37]}, "top_over_the_lowest_form_eV": {"r²SCAN": 0.63}}, {"hop": 6, "between_forms": ["E", "G"], "atoms_that_move_A": [["H", 1.52]], "H_at_the_top": {"height_A": 1.18, "neighbours_A": {"Si": [1.64, 1.79]}, "next_atom_beyond_those_A": 2.85, "Voronoi_volume_A3": 17.8, "Bader_charge_e": -0.73, "moment_muB": 0.06}, "levels": {"r²SCAN": {"highest_filled": {"eV": 1.01, "share_near_the_defect": 0.21}, "lowest_empty": {"eV": 1.1, "share_near_the_defect": 0.13}, "cell_moment_muB": 0.67}, "HSE06": {"highest_filled": {"eV": 1.06, "share_near_the_defect": 0.41}, "lowest_empty": {"eV": 1.42, "share_near_the_defect": 0.16}, "cell_moment_muB": 1.0}}, "top_over_its_two_ends_eV": {"r²SCAN": [0.32, 0.26]}, "top_over_the_lowest_form_eV": {"r²SCAN": 0.63}}], "lowest_route_along_[001]": {"hops_in_a_repeat": 6, "repeat_A": {"[001]": 5.44, "[1-30]": 0.0}, "highest_hop": 6, "migration_barrier_eV": {"r²SCAN": 0.63, "HSE06": 0.65, "DD-PBE0": 0.61, "PBEsol": 0.57}}, "lowest_route_along_[1-30]": {"hops_in_a_repeat": 10, "repeat_A": {"[001]": 0.0, "[1-30]": 8.61}, "highest_hop": 4, "migration_barrier_eV": {"r²SCAN": 0.56, "HSE06": 0.55, "DD-PBE0": 0.55, "PBEsol": 0.57}}}], "result": {"in the perfect crystal": {"migration_barrier_eV": {"r²SCAN": 0.39, "HSE06": 0.4, "DD-PBE0": 0.39, "PBEsol": 0.23}}, "along [001]": {"migration_barrier_eV": {"r²SCAN": 0.63, "HSE06": 0.65, "DD-PBE0": 0.61, "PBEsol": 0.57}}, "along [1-30]": {"migration_barrier_eV": {"r²SCAN": 0.56, "HSE06": 0.55, "DD-PBE0": 0.55, "PBEsol": 0.57}}, "segregation_energy_eV_negative_if_bound": {"r²SCAN": -0.49, "HSE06": -0.51, "DD-PBE0": -0.47, "PBEsol": -0.41}, "easiest_top_over_the_lowest_state_in_the_perfect_crystal_eV": {"r²SCAN": 0.07, "HSE06": 0.03, "DD-PBE0": 0.09, "PBEsol": 0.16}, "easiest_direction_less_the_perfect_crystal_eV": {"r²SCAN": 0.17, "HSE06": 0.15, "DD-PBE0": 0.17, "PBEsol": 0.34}, "agreement": "The methods agree on the sign. In r²SCAN, HSE06, DD-PBE0 and PBEsol the migration barrier is higher along the boundary. They span 0.19 eV, or 56% of the largest.", "with_the_segregation_energy_counted": {"about": "That difference plus the segregation energy is the change in the activation energy of the flux that this defect carries, while it's dilute and in equilibrium with the perfect crystal. A strongly bound one soon fills its sites, and then gains less. Another defect may carry more.", "easiest_direction_less_the_perfect_crystal_eV": {"r²SCAN": -0.32, "HSE06": -0.36, "DD-PBE0": -0.3, "PBEsol": -0.07}, "agreement": "The methods agree on the sign. In r²SCAN, HSE06, DD-PBE0 and PBEsol that flux has a lower activation energy along the boundary. They span 0.29 eV, or 81% of the largest."}, "second_code": "On the same structures and the relaxations' k-points, r²SCAN gives the easiest route a migration barrier of 0.56 eV in our DFT code and 0.59 eV in VASP, 5% apart.", "log10_rates": {"about": "The common logarithm of (kT/h) exp(−E/kT), per second, with that migration barrier as E. The prefactor is assumed, and entropies and correlation are left out, so it may be off by a few powers of ten. It's for a defect that is already there.", "at_400_C": {"easiest direction": {"r²SCAN": 9.0, "HSE06": 9.0, "DD-PBE0": 9.0, "PBEsol": 8.9, "spread": 0.1}, "perfect crystal": {"r²SCAN": 10.2, "HSE06": 10.2, "DD-PBE0": 10.2, "PBEsol": 11.4, "spread": 1.2}}, "at_1000_C": {"easiest direction": {"r²SCAN": 11.2, "HSE06": 11.2, "DD-PBE0": 11.2, "PBEsol": 11.2, "spread": 0.0}, "perfect crystal": {"r²SCAN": 11.9, "HSE06": 11.8, "DD-PBE0": 11.9, "PBEsol": 12.5, "spread": 0.7}}}}, "structures": {"of": "H as an interstitial, at the boundary, relaxed in r²SCAN", "cell_A": [[5.4442, 8.6081, 0.0], [-5.4442, 8.6081, 0.0], [0.0, 0.0, 31.271]], "boundary_at_z_A": 15.64, "symbols": "Si Si Si Si Si Si Si Si Si Si Si Si Si Si Si Si Si Si Si Si Si Si Si Si Si Si Si Si Si Si Si Si Si Si Si Si Si Si Si Si Si Si Si Si Si Si Si Si Si Si Si Si Si Si Si Si Si Si Si Si Si Si Si Si Si Si Si Si Si Si Si Si Si Si Si Si Si Si Si Si Si Si Si Si Si Si Si Si Si Si Si Si Si Si Si Si Si Si Si Si Si Si Si Si Si Si Si Si Si Si Si Si Si Si Si Si Si Si Si Si Si Si Si Si Si Si Si Si Si Si Si Si Si Si Si Si Si Si Si Si Si Si Si Si H", "lowest_form_A": [[4.72, 3.43, 0.38], [2.91, 1.88, 0.91], [3.71, 5.47, 0.99], [5.14, 7.25, 1.69], [1.07, 3.03, 1.89], [4.37, 7.33, 29.38], [0.31, 2.94, 29.58], [1.74, 1.17, 30.28], [2.53, 6.18, 30.36], [0.73, 7.73, 30.89], [4.72, 12.04, 0.38], [2.91, 10.48, 0.91], [3.71, 14.08, 0.99], [5.14, 15.86, 1.69], [1.07, 11.63, 1.89], [4.37, 15.94, 29.38], [0.31, 11.55, 29.58], [1.74, 9.77, 30.28], [2.53, 14.79, 30.36], [0.73, 16.34, 30.89], [3.83, 0.43, 2.56], [2.35, 4.78, 2.74], [1.02, 6.52, 3.51], [5.18, 2.08, 3.57], [2.43, 8.22, 4.31], [3.79, 3.85, 4.36], [5.12, 5.61, 5.21], [1.1, 1.28, 5.29], [3.77, 7.33, 6.07], [2.44, 3.02, 6.11], [1.06, 4.76, 6.93], [5.15, 0.41, 6.97], [2.41, 6.46, 7.81], [3.81, 2.16, 7.81], [5.16, 3.9, 8.65], [1.06, 8.17, 8.7], [2.44, 1.29, 9.51], [3.77, 5.6, 9.55], [1.08, 3.02, 10.32], [5.13, 7.31, 10.42], [3.78, 0.46, 11.26], [2.41, 4.7, 11.26], [5.18, 2.23, 12.04], [1.03, 6.4, 12.11], [2.35, 8.16, 12.89], [3.78, 3.88, 13.01], [1.08, 1.3, 13.74], [5.06, 5.65, 13.88], [3.7, 7.46, 14.65], [2.93, 2.46, 14.72], [4.77, 0.96, 15.23], [0.75, 5.19, 16.01], [2.53, 6.74, 16.54], [1.75, 3.15, 16.62], [0.31, 1.38, 17.32], [4.31, 5.55, 17.55], [1.63, 8.16, 18.22], [3.06, 3.82, 18.42], [4.43, 2.09, 19.15], [0.31, 6.51, 19.27], [3.02, 0.41, 20.0], [1.66, 4.74, 20.07], [0.3, 3.0, 20.87], [4.37, 7.33, 20.89], [1.67, 1.29, 21.74], [3.04, 5.59, 21.76], [4.4, 3.86, 22.58], [0.3, 8.2, 22.62], [3.03, 2.16, 23.47], [1.65, 6.46, 23.46], [0.3, 4.71, 24.3], [4.39, 0.45, 24.34], [3.01, 7.33, 25.17], [1.68, 3.02, 25.21], [4.35, 5.58, 25.99], [0.32, 1.3, 26.05], [1.66, 8.15, 26.91], [3.01, 3.92, 26.96], [0.26, 6.39, 27.7], [4.42, 2.22, 27.76], [3.1, 0.47, 28.53], [1.62, 4.73, 28.72], [3.83, 9.04, 2.56], [2.35, 13.38, 2.74], [1.02, 15.13, 3.51], [5.19, 10.69, 3.57], [2.43, 16.83, 4.32], [3.79, 12.46, 4.36], [5.13, 14.21, 5.21], [1.09, 9.89, 5.28], [3.77, 15.93, 6.07], [2.43, 11.63, 6.1], [1.06, 13.36, 6.92], [5.15, 9.02, 6.97], [2.41, 15.07, 7.81], [3.8, 10.76, 7.8], [5.14, 12.51, 8.64], [1.06, 16.77, 8.7], [2.44, 9.89, 9.52], [3.77, 14.2, 9.55], [1.1, 11.64, 10.33], [5.12, 15.92, 10.41], [3.79, 9.08, 11.27], [2.44, 13.31, 11.31], [5.19, 10.84, 12.06], [1.03, 15.0, 12.13], [2.35, 16.76, 12.9], [3.85, 12.51, 13.07], [1.1, 9.94, 13.72], [5.16, 14.29, 13.93], [3.8, 16.13, 14.6], [2.95, 11.05, 14.71], [4.74, 9.49, 15.24], [0.38, 13.45, 15.93], [2.86, 15.62, 16.64], [1.75, 11.7, 16.61], [0.32, 9.93, 17.34], [4.46, 14.21, 17.56], [1.64, 16.85, 18.23], [3.09, 12.49, 18.36], [4.41, 10.73, 19.13], [0.28, 15.12, 19.16], [3.02, 9.01, 19.95], [1.66, 13.38, 20.01], [0.33, 11.62, 20.85], [4.36, 15.93, 20.94], [1.68, 9.9, 21.71], [3.01, 14.2, 21.76], [4.38, 12.46, 22.58], [0.29, 16.8, 22.6], [3.03, 10.76, 23.46], [1.64, 15.06, 23.46], [0.3, 13.32, 24.31], [4.39, 9.05, 24.34], [3.01, 15.94, 25.16], [1.68, 11.62, 25.21], [4.35, 14.2, 25.98], [0.32, 9.91, 26.06], [1.66, 16.76, 26.9], [3.02, 12.52, 26.96], [0.26, 15.0, 27.7], [4.42, 10.82, 27.76], [3.1, 9.08, 28.53], [1.62, 13.34, 28.71], [1.63, 14.58, 16.23]], "top_of_the_easiest_route_A": [[4.72, 3.43, 0.38], [2.91, 1.88, 0.91], [3.71, 5.47, 0.99], [5.14, 7.25, 1.69], [1.07, 3.03, 1.89], [4.37, 7.33, 29.38], [0.31, 2.94, 29.58], [1.74, 1.17, 30.28], [2.53, 6.18, 30.36], [0.73, 7.73, 30.89], [4.72, 12.04, 0.38], [2.91, 10.48, 0.91], [3.71, 14.08, 0.99], [5.14, 15.86, 1.69], [1.07, 11.63, 1.89], [4.37, 15.94, 29.38], [0.31, 11.55, 29.58], [1.74, 9.77, 30.28], [2.53, 14.79, 30.36], [0.73, 16.34, 30.89], [3.83, 0.42, 2.55], [2.35, 4.77, 2.74], [1.03, 6.52, 3.5], [5.19, 2.07, 3.56], [2.44, 8.21, 4.31], [3.8, 3.84, 4.36], [5.14, 5.59, 5.21], [1.11, 1.27, 5.28], [3.78, 7.3, 6.06], [2.46, 3.0, 6.1], [1.08, 4.73, 6.91], [5.17, 0.39, 6.96], [2.43, 6.43, 7.8], [3.82, 2.13, 7.8], [5.17, 3.87, 8.65], [1.07, 8.14, 8.68], [2.46, 1.25, 9.51], [3.78, 5.56, 9.55], [1.11, 2.99, 10.33], [5.15, 7.28, 10.4], [3.81, 0.42, 11.24], [2.45, 4.66, 11.3], [5.21, 2.17, 12.05], [1.03, 6.35, 12.1], [2.36, 8.11, 12.83], [3.85, 3.83, 13.06], [1.08, 1.25, 13.74], [5.23, 5.58, 13.86], [3.81, 7.34, 14.47], [2.92, 2.4, 14.73], [4.74, 0.85, 15.26], [0.68, 5.12, 15.97], [2.54, 6.61, 16.26], [1.72, 3.11, 16.61], [0.28, 1.34, 17.32], [4.34, 5.64, 17.5], [1.51, 8.31, 18.46], [3.06, 3.88, 18.36], [4.39, 2.14, 19.15], [0.22, 6.53, 19.23], [2.99, 0.42, 19.96], [1.64, 4.78, 20.02], [0.3, 3.02, 20.86], [4.34, 7.35, 20.95], [1.66, 1.3, 21.72], [2.99, 5.6, 21.76], [4.37, 3.88, 22.58], [0.28, 8.22, 22.62], [3.02, 2.17, 23.46], [1.62, 6.48, 23.46], [0.28, 4.73, 24.3], [4.37, 0.46, 24.35], [2.99, 7.34, 25.16], [1.66, 3.03, 25.2], [4.33, 5.6, 25.99], [0.31, 1.31, 26.06], [1.65, 8.16, 26.91], [3.0, 3.92, 26.96], [0.26, 6.39, 27.7], [4.41, 2.23, 27.76], [3.1, 0.47, 28.53], [1.61, 4.74, 28.72], [3.83, 9.03, 2.55], [2.35, 13.38, 2.74], [1.03, 15.12, 3.5], [5.19, 10.68, 3.57], [2.44, 16.82, 4.31], [3.8, 12.45, 4.36], [5.14, 14.2, 5.21], [1.1, 9.88, 5.28], [3.78, 15.91, 6.06], [2.45, 11.62, 6.1], [1.07, 13.34, 6.92], [5.17, 8.99, 6.96], [2.43, 15.04, 7.8], [3.82, 10.74, 7.79], [5.18, 12.48, 8.64], [1.07, 16.74, 8.68], [2.46, 9.87, 9.49], [3.8, 14.16, 9.52], [1.11, 11.6, 10.32], [5.14, 15.88, 10.4], [3.8, 9.05, 11.22], [2.48, 13.26, 11.26], [5.2, 10.8, 12.05], [1.09, 14.96, 12.07], [2.37, 16.72, 12.88], [3.82, 12.44, 13.05], [1.08, 9.84, 13.74], [5.11, 14.24, 13.9], [3.71, 16.03, 14.64], [2.91, 11.0, 14.72], [4.71, 9.42, 15.23], [0.72, 13.79, 16.01], [2.52, 15.34, 16.54], [1.74, 11.75, 16.62], [0.29, 10.01, 17.37], [4.37, 14.21, 17.52], [1.61, 16.8, 18.19], [3.09, 12.46, 18.38], [4.41, 10.71, 19.15], [0.23, 15.16, 19.2], [3.01, 9.07, 20.07], [1.63, 13.39, 20.0], [0.3, 11.64, 20.86], [4.32, 15.96, 20.94], [1.66, 9.95, 21.78], [2.97, 14.22, 21.76], [4.36, 12.49, 22.57], [0.28, 16.83, 22.62], [3.02, 10.8, 23.51], [1.62, 15.08, 23.48], [0.27, 13.33, 24.32], [4.37, 9.08, 24.35], [3.0, 15.95, 25.17], [1.66, 11.66, 25.24], [4.34, 14.2, 25.99], [0.31, 9.92, 26.06], [1.65, 16.77, 26.91], [3.0, 12.54, 26.97], [0.25, 15.0, 27.7], [4.41, 10.83, 27.77], [3.1, 9.08, 28.53], [1.61, 13.35, 28.72], [1.95, 8.0, 16.42]]}, "notes_on_the_results": {"doubts": ["For H as an interstitial, at the boundary: in r²SCAN and PBEsol, its lowest form has a filled level above the crystal's conduction edge, so the defect's own charge there may not be the cell's.", "For H as an interstitial, at the boundary: in r²SCAN, DD-PBE0 and PBEsol, its highest point along [001] has a filled level above the crystal's conduction edge, so the defect's own charge there may not be the cell's.", "For H as an interstitial, at the boundary: in DD-PBE0, the program doubts its electronic state at its highest point along [001].", "For H as an interstitial, at the boundary: in PBEsol, its highest point along [1-30] has a filled level above the crystal's conduction edge, so the defect's own charge there may not be the cell's.", "For H as an interstitial, in the perfect crystal: in PBEsol, its lowest form has a filled level above the crystal's conduction edge, so the defect's own charge there may not be the cell's.", "For H as an interstitial, in the perfect crystal: in r²SCAN and PBEsol, its highest point in any direction has a filled level above the crystal's conduction edge, so the defect's own charge there may not be the cell's."]}, "run_times": ["search for forms and paths on the learned potential PET-MAD (145 atoms): 3,958 s on 16 vCPUs (Intel Xeon).", "r²SCAN relaxations of forms, paths and saddles in our DFT code, 9 runs (145 atoms): 328 to 1,499 s each on 8 vCPUs (AMD EPYC).", "r²SCAN relaxations of forms, paths and saddles in our DFT code, in which at least one calculation stopped for want of memory, 36 runs: 184 to 1,262 s each on 8 vCPUs (AMD EPYC, Intel Xeon).", "r²SCAN relaxations of forms, paths and saddles in our DFT code, 38 runs (145 to 217 atoms): 184 to 7,618 s each on 16 vCPUs (AMD EPYC, Intel Xeon).", "search for forms and paths on the learned potential PET-MAD, 14 runs (145 to 217 atoms): 5 to 2,120 s each on 8 vCPUs (AMD EPYC, Intel Xeon).", "r²SCAN single point, with a search for lower electronic states, in our DFT code, 13 runs (145 atoms): 313 to 1,021 s each on 16 vCPUs (AMD EPYC, AMD EPYC 9R45, Intel Xeon, Intel Xeon 6975P-C).", "HSE06 stresses of the perfect crystal, for its lattice, in our DFT code (2 atoms): 7 s on 16 vCPUs (AMD EPYC).", "HSE06 single point, with a search for lower electronic states, in our DFT code, 5 runs (145 atoms): 969 to 2,435 s each on 32 vCPUs (AMD EPYC, Intel Xeon).", "r²SCAN electronic permittivity of the perfect crystal in our DFT code (2 atoms): 3 s on 16 vCPUs (AMD EPYC).", "DD-PBE0 stresses of the perfect crystal, for its lattice, in our DFT code (2 atoms): 12 s on 16 vCPUs (AMD EPYC).", "DD-PBE0 single point, with a search for lower electronic states, in our DFT code, 5 runs (145 atoms): 994 to 4,188 s each on 32 vCPUs (AMD EPYC, AMD EPYC 9755, Intel Xeon).", "PBEsol stresses of the perfect crystal, for its lattice, in our DFT code (2 atoms): 3 s on 16 vCPUs (AMD EPYC).", "PBEsol single point, with a search for lower electronic states, in our DFT code, in which at least one calculation stopped for want of memory, 4 runs (145 atoms): 327 to 1,588 s each on 8 vCPUs (AMD EPYC, Intel Xeon).", "PBEsol single point, with a search for lower electronic states, in our DFT code, 3 runs (145 atoms): 243 to 607 s each on 16 vCPUs (AMD EPYC, Intel Xeon).", "PBEsol single point, with a search for lower electronic states, in our DFT code, 2 runs (145 atoms): 1,271 to 2,488 s each on 8 vCPUs (Intel Xeon).", "r²SCAN single point, with a search for lower electronic states, in our DFT code, 3 runs (144 to 217 atoms): 13 to 26 s each on one H200.", "HSE06 single point, with a search for lower electronic states, in our DFT code, 4 runs (144 to 217 atoms): 33 to 45 s each on one H200.", "DD-PBE0 single point, with a search for lower electronic states, in our DFT code, 4 runs (144 to 217 atoms): 33 to 53 s each on one H200.", "PBEsol single point, with a search for lower electronic states, in our DFT code, 4 runs (144 to 217 atoms): 14 to 22 s each on one H200.", "r²SCAN band edges of the perfect crystal in our DFT code (2 atoms): 3 s on 16 vCPUs (AMD EPYC).", "HSE06 band edges of the perfect crystal in our DFT code (2 atoms): 5 s on 16 vCPUs (AMD EPYC).", "DD-PBE0 band edges of the perfect crystal in our DFT code (2 atoms): 6 s on 16 vCPUs (AMD EPYC).", "PBEsol band edges of the perfect crystal in our DFT code (2 atoms): 3 s on 16 vCPUs (AMD EPYC).", "r²SCAN single point, with a search for lower electronic states, in our DFT code (216 atoms): 17 s on one H100."]}